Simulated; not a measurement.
{"subject": "a clean grain boundary", "material": "RuAl (CsCl type)", "boundary": "Σ35 (513)[11-2] symmetric tilt boundary", "method": "Plane-wave PAW DFT in our DFT code, at 0 K, without vibrations or spin–orbit coupling. The cell is a periodic bicrystal of 96 atoms, with two equivalent boundaries about 12 Å apart. r²SCAN relaxed its atoms (to 0.01 eV/Å, from a shaken start in place of the program's test for saddles) and its third vector, with the other two held at r²SCAN's bulk lattice. The boundary's energy is the bicrystal's excess over the perfect crystal, on the same k-points in the plane. The work of separation is the energy to part one boundary into two faces in the same repeat, so it has no plastic work and no larger reconstruction. The faces are as the cut leaves them, and may keep part of the boundary. r²SCAN relaxed the faces on a coarser mesh, and their energy is on the bicrystal's. The values in PBEsol and RPBE are single points on r²SCAN's structures, scaled evenly to each method's own bulk volume. The bicrystal's mesh has 64 k-points, a Gaussian smearing of 0.15 eV is extrapolated to none, and the smooth cutoff's middle is 450 eV in r²SCAN, 450 eV in PBEsol and 450 eV in RPBE. The search for lower electronic states was on for these energies.", "search": "Potentials only proposed the structures. 594 trials, many with annealing, varied the grains' slide and the boundary's number of atoms, in repeats of up to 2 coincidence cells, at the crystal's own composition. Most ran on the learned potential NEP89, and the learned potential PET-MAD ranked the best. The first two searches, which were independent, ended on the same energy. r²SCAN relaxed 4 candidates, and this is the lowest that ended soundly, or the simplest within 0.003 J/m² plus 0.7% of it. The cut is the weakest that the potential found among 74 flat and wavy ones.", "lab_check": "Our energies of conducting compounds' boundaries have no lab check, as we found no usable measurement.", "our_tests": "These are of samples from all our crystals. Of 62 boundaries searched again, about three times as long and from other seeds, 4 fell by 3 to 5% in energy and no other by over 1%. In 30, grains 1.7 times as thick changed the energy by 1.3% on average (at most 6.5%), and the excess volume by 0.03 Å (10% of its mean). Relaxing 13 again, with no symmetry and the program's own tolerances and test for saddles, left 12 within 0.5%, while one grain of the other transformed. On six, VASP's r²SCAN was within 3% of our DFT code's in the work of separation, and in the energy within 4%, or 0.003 J/m² for a twin of 0.02.", "doubts": ["Its work of separation is an upper bound, as a larger repeat or a further search may find a weaker cut."], "geometry": {"relation": "The upper grain is the lower one turned by 180° about the boundary's normal.", "disorientation_deg": 34.0, "lower_grain's_directions": {"x": "[11-2]", "y": "[-5 13 4]"}, "r²SCAN_lattice_constants_A": [2.983, 2.983, 2.983], "in_series": ["symmetric tilt about [11-2], at 122.9° (the tilt angle, which is 0° on (1-10))"]}, "boundary_energy_J_m2": {"r²SCAN": 1.788, "PBEsol": 1.79, "RPBE": 1.589}, "work_of_separation_J_m2": {"r²SCAN": 3.62, "PBEsol": 3.91, "RPBE": 3.09}, "agreement": "The methods agree on the sign of the boundary's energy, and span 11% of r²SCAN's value. The methods agree on the sign of the work of separation, and span 23% of r²SCAN's value.", "r²SCAN_form": {"about": "A bond joins unlike atoms within 3.23 Å, so any between like atoms go uncounted. An atom is disturbed if its nearest shells, of twelve or more atoms, lie, as a root mean square, over a tenth of the shortest bond from their places in either grain. A hole's radius is the distance from its middle to the nearest nucleus. Counts are for one boundary.", "excess_volume_A3_per_A2": 0.37, "repeat_in_coincidence_cells": 1, "repeat's_area_A2": 52.6, "the_boundary's_plane_is": "no mirror or glide plane", "disturbed_atoms_per_nm2": 38.0, "net_bonds_missing_per_nm2": 13.3, "bonds_cut_in_separation_per_nm2": 24.7, "shortest_distances_A": {"bicrystal": {"Al–Al": 2.62, "Al–Ru": 2.35, "Ru–Ru": 2.29}, "bulk": {"Al–Al": 2.98, "Al–Ru": 2.58, "Ru–Ru": 2.98}}, "roomiest_hole's_radius_A": {"bicrystal": 2.22, "bulk": 1.67}}, "r²SCAN_sites": {"about": "The 12 most disturbed of the boundary's unlike sites, and then the bulk's.", "columns": ["element", "height_over_the_boundary_A", "in_each_repeat", "bonds", "shortest_bond_A", "mean_bond_A", "voronoi_volume_A3", "bader_charge_e"], "rows": [["Al", 0.22, 1, 6, 2.35, 2.45, 12.8, 1.99], ["Ru", -0.99, 1, 6, 2.49, 2.67, 13.6, -1.22], ["Ru", 0.17, 1, 7, 2.48, 2.58, 13.8, -2.11], ["Al", -1.05, 1, 7, 2.48, 2.69, 15.2, 1.72], ["Al", 0.33, 1, 8, 2.55, 2.66, 14.9, 1.91], ["Ru", 0.3, 1, 9, 2.53, 2.76, 15.5, -1.62], ["Al", 0.78, 1, 8, 2.56, 2.68, 15.3, 1.91], ["Ru", 1.17, 1, 7, 2.56, 2.69, 14.3, -1.54], ["Ru", -1.23, 1, 7, 2.42, 2.67, 14.6, -1.48], ["Al", 1.56, 1, 6, 2.44, 2.57, 14.1, 1.89], ["Al", -1.58, 1, 7, 2.48, 2.55, 14.6, 2.0], ["Al", 1.95, 1, 7, 2.52, 2.56, 14.8, 2.02], ["Ru", "bulk", null, 8, 2.58, 2.58, 13.3, -2.12], ["Al", "bulk", null, 8, 2.58, 2.58, 13.3, 2.12]]}, "r²SCAN_other_forms": [{"repeat_in_coincidence_cells": 1, "boundary_energy_J_m2": 1.796, "excess_volume_A3_per_A2": 0.33}, {"repeat_in_coincidence_cells": 1, "boundary_energy_J_m2": 1.802, "excess_volume_A3_per_A2": 0.39}], "r²SCAN_structure": {"about": "The relaxed bicrystal, in Cartesian Å. One boundary lies at z = 12.47, and the other at about 0.", "cell": [[7.307, 0.0, 0.0], [-1.218, 7.205, 0.0], [0.0, 0.0, 24.934]], "atoms": ["Ru 0.62 2.49 0.17", "Al -0.57 4.72 0.22", "Ru 1.92 5.13 0.30", "Al 1.86 0.18 0.33", "Al 3.12 2.91 0.78", "Ru 4.38 0.45 1.17", "Al 4.34 5.39 1.56", "Ru 5.53 3.12 1.64", "Al 6.80 0.97 1.95", "Ru -0.52 5.94 2.23", "Al 0.69 3.66 2.45", "Ru 1.93 1.37 2.57", "Al 1.90 6.27 2.92", "Ru 3.10 4.02 3.15", "Al 4.33 1.78 3.46", "Ru 4.35 6.73 3.68", "Al 5.54 4.43 3.94", "Ru 6.77 2.19 4.19", "Al -0.52 7.17 4.47", "Ru 0.67 4.87 4.69", "Al 1.89 2.56 4.89", "Ru 3.13 0.34 5.19", "Al 3.12 5.29 5.43", "Ru 4.32 3.02 5.71", "Al 5.56 0.77 5.95", "Ru 5.55 5.70 6.22", "Al -0.56 3.42 6.44", "Ru 0.68 1.17 6.74", "Al 0.68 6.12 6.95", "Ru 1.89 3.80 7.13", "Al 3.12 1.59 7.50", "Ru 3.12 6.54 7.71", "Al 4.31 4.27 7.99", "Ru 5.56 2.00 8.23", "Al 5.52 6.92 8.51", "Ru -0.58 4.67 8.70", "Al 0.67 2.40 9.00", "Al 1.85 5.02 9.21", "Ru 1.91 0.13 9.27", "Ru 3.09 2.89 9.79", "Al 4.33 0.69 9.98", "Al 5.52 3.25 10.46", "Ru 4.16 5.54 10.46", "Ru 6.74 0.95 10.82", "Al -0.55 5.93 10.89", "Ru 0.81 3.77 11.24", "Al 1.97 1.36 11.42", "Ru 1.99 6.03 11.48", "Ru 5.47 4.71 12.63", "Al 6.66 2.48 12.69", "Ru 4.17 2.07 12.77", "Al 4.23 7.03 12.79", "Al 2.97 4.29 13.25", "Ru 1.71 6.75 13.64", "Al 1.75 1.82 14.03", "Ru 0.56 4.08 14.11", "Al -0.71 6.24 14.41", "Ru 6.61 1.26 14.70", "Al 5.40 3.54 14.92", "Ru 4.16 5.83 15.04", "Al 4.19 0.93 15.38", "Ru 2.99 3.19 15.62", "Al 1.76 5.42 15.93", "Ru 1.74 0.48 16.15", "Al 0.55 2.77 16.40", "Ru -0.69 5.01 16.66", "Al 6.61 0.03 16.94", "Ru 5.41 2.33 17.16", "Al 4.20 4.64 17.36", "Ru 2.96 6.87 17.66", "Al 2.97 1.92 17.90", "Ru 1.77 4.18 18.17", "Al 0.53 6.44 18.42", "Ru 0.54 1.51 18.69", "Al 6.65 3.78 18.91", "Ru 5.41 6.04 19.21", "Al 5.41 1.09 19.41", "Ru 4.20 3.41 19.60", "Al 2.97 5.62 19.97", "Ru 2.97 0.66 20.18", "Al 1.78 2.93 20.45", "Ru 0.53 5.20 20.70", "Al 0.57 0.28 20.98", "Ru 6.67 2.54 21.17", "Al 5.42 4.80 21.46", "Al 4.24 2.19 21.68", "Ru 4.18 7.07 21.73", "Ru 3.00 4.32 22.26", "Al 1.76 6.52 22.44", "Al 0.57 3.95 22.92", "Ru 1.92 1.66 22.93", "Ru -0.65 6.25 23.29", "Al 6.64 1.28 23.36", "Ru 5.28 3.43 23.71", "Al 4.12 5.85 23.89", "Ru 4.10 1.17 23.95"]}, "notes_on_the_results": {"doubts": ["In r²SCAN, PBEsol and RPBE the cleaved cell is spin-polarised."]}, "run_times": ["search for the boundary's low forms, on the learned potential NEP89 (in LAMMPS) and the learned potential PET-MAD, 2 runs: 590 to 1,058 s each on 16 vCPUs (AMD EPYC).", "r²SCAN relaxation of the bulk, in our DFT code (2 atoms): 21 s on 16 vCPUs (AMD EPYC).", "r²SCAN relaxation of one form of the boundary, with single points of it and of the perfect crystal, in our DFT code, 3 runs (96 atoms): 329 to 468 s each on 16 vCPUs (AMD EPYC).", "r²SCAN relaxation of one form of the boundary, with single points of it and of the perfect crystal, in our DFT code (184 atoms): 334 s on 32 vCPUs (AMD EPYC).", "r²SCAN single points of the bicrystal and the perfect crystal, in our DFT code, 3 runs (96 atoms): 1,145 to 2,912 s each on 16 vCPUs (AMD EPYC).", "search for the weakest cut, on the learned potential PET-MAD (96 atoms): 79 s on 16 vCPUs (AMD EPYC).", "r²SCAN relaxation and single point of the cleaved cell, in our DFT code (96 atoms): 2,090 s on 32 vCPUs (AMD EPYC).", "PBEsol relaxation of the bulk, in our DFT code (2 atoms): 11 s on 16 vCPUs (AMD EPYC).", "PBEsol single points of the bicrystal and the perfect crystal, in our DFT code (96 atoms): 467 s on 16 vCPUs (AMD EPYC).", "PBEsol single point of the cleaved cell, in our DFT code (96 atoms): 353 s on 32 vCPUs (AMD EPYC).", "RPBE relaxation of the bulk, in our DFT code (2 atoms): 16 s on 16 vCPUs (AMD EPYC).", "RPBE single points of the bicrystal and the perfect crystal, in our DFT code (96 atoms): 394 s on 16 vCPUs (Intel Xeon).", "RPBE single point of the cleaved cell, in our DFT code (96 atoms): 459 s on 32 vCPUs (Intel Xeon)."]}